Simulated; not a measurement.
{"material": "I4/mmm BaO₂(001) on Ima2 Ca₂Ga₂O₅(110)", "family": "junctions of semiconductors and insulators", "design": {"substrate": "Ca2Ga2O5", "film": "BaO2", "fit": 1}, "method": "One abrupt interface between two stoichiometric slabs in vacuum, at 0 K, with the film strained to the substrate. Indices are on the axes of each space group's standard setting. Each crystal was relaxed beforehand in r²SCAN+rVV10 in VASP. The learned potential PET-MAD ranked its faces and endings, and with D3 chose the arrangement, and but for magnetic metals and some other magnets set the film's thinning and inner displacements and each slab's far face, which DFT holds as they are. r²SCAN+rVV10 in our DFT code (PAW, 480 eV, dipole correction) relaxed up to 6 Å on each side of the interface, and the same atoms of each slab alone, for up to three pairs of endings. The values are those of the pair with the highest work of separation less the cost of its two cuts, which is the potential's less what the bare slabs gain in DFT. Band edges are those of the unstrained bulk crystals in HSE06, plus any spin–orbit shift from r²SCAN in VASP, lined up by the atoms' potentials in each slab's middle, and followed to the interface along any field there.", "check_against_measurements": {"summary": "The valence offsets were compared with published measurements on 103 pairs, whatever face was measured, and the conduction offsets on 40, many of them derived from measured gaps. They were 0.91 and 0.93 eV off (root mean square). Half of the valence offsets were within 0.38 eV, but 19 missed by over 1 eV, and the worst by 3.9 eV. Sorted afterwards, those with a face that is said to be made neutral by a partly filled plane, or with a warning of a field, did no better than predicting no change, and those with a gap of over 6 eV were about 1.2 eV off. The work and the dipole are unchecked. About a fifth of the library was added after this comparison: most of its magnets, ordered alloys and semimetals, every crystal of over 24 atoms, and those with Pr, Nd or a noble gas.", "properties": {"valence offset": {"bar": "missed, with a mean error in a change of 0.92 eV, against a bar of 0.35 and 1.76 for predicting no change", "least_change_taken_as_resolved": "0.95 eV"}, "conduction offset": {"bar": "missed, with a mean error in a change of 0.70 eV, against a bar of 0.35 and 1.42 for predicting no change", "least_change_taken_as_resolved": "0.95 eV"}}}, "known_limit": "Our DFT code often warns that a k-mesh, which is shifted off Γ, lacks the crystal's symmetry. For 107 bulk crystals with that warning, the HSE06 gaps were within 0.1 eV of VASP's. Its effect on the slabs is untested.", "warnings": ["Nothing tests how far the two crystals would react in time, or whether this interface could be grown. Other faces, endings or oxygen contents can give very different values."], "caution": "Some of these results are doubtful; see the notes after them.", "substrate": {"formula": "Ca2Ga2O5", "space_group": "Ima2", "lattice_lengths_A": [14.574, 5.57, 5.346], "face": "(110)", "cells_in_the_ending": 2, "outer_planes_before_relaxing": "Ga, Ca₂O₂ at 0.4 Å, O₆ at 1.4 Å, Ca₂Ga₂O₂ at 1.8 Å", "on_the_relaxed_bare_face": "each element's outermost atom lies at a depth of 0.0 Å for O, 0.7 Å for Ga and 0.8 Å for Ca", "hse06_gap_eV": 4.0, "r2scan_rvv10_gap_without_spin_orbit_coupling_eV": 2.94, "spin_orbit_coupling_included": true, "bare_ionisation_energy_eV": 6.23, "bare_electron_affinity_eV": 2.23}, "film": {"formula": "BaO2", "space_group": "I4/mmm", "lattice_lengths_A": [3.79, 3.79, 6.813], "face": "(001)", "cells_in_the_ending": 1, "outer_planes_before_relaxing": "O, Ba at 0.7 Å, O at 1.5 Å", "on_the_relaxed_bare_face": "each element's outermost atom lies at a depth of 0.0 Å for O and 0.8 Å for Ba", "note": "The lattice lengths are the unstrained crystal's, and the bare levels the strained film's.", "hse06_gap_eV": 3.86, "r2scan_rvv10_gap_without_spin_orbit_coupling_eV": 2.68, "spin_orbit_coupling_included": true, "bare_ionisation_energy_eV": 5.5, "bare_electron_affinity_eV": 1.64}, "fit": "6 cells of BaO₂(001) on 2 of Ca₂Ga₂O₅(110), with [1-20] along [1-1-1], in 83.4 Å² and 252 atoms; the film is strained by −0.3% and −3.0% in the plane and +1.1% along its normal", "values": {"valence_offset_eV": -0.19, "conduction_offset_eV": -0.34, "work_of_separation_J_per_m2": 0.74, "shortest_distance_across_A": 1.95, "interface_dipole_eV": -0.93, "alignment": "staggered (type II), with the lower conduction edge in BaO₂ and the higher valence edge in Ca₂Ga₂O₅"}, "standard_errors": {}, "definitions": {"valence_offset_eV": "The film's valence edge less the substrate's.", "conduction_offset_eV": "The film's conduction edge less the substrate's.", "work_of_separation_J_per_m2": "The energy to part the interface into two relaxed slabs, with the film still strained.", "shortest_distance_across_A": "The shortest distance between an atom of the substrate and one of the film.", "interface_dipole_eV": "How far joining raises the film's levels against the substrate's, from where a common vacuum level puts them."}, "search": ["the learned potential PET-MAD, with D3's dispersion, relaxed 32 placings, and has a work of separation of 0.75 J/m² for this one", "Ca₂Ga₂O₅(110) is made neutral by a partly filled outer plane, and ends, before relaxing and in 2 cells of its face, in Ga, Ca₂O₂ at 0.4 Å, O₆ at 1.4 Å, Ca₂Ga₂O₂ at 1.8 Å", "BaO₂ ends, before relaxing and in one cell of its face, in O, Ba at 0.7 Å, O at 1.5 Å"], "other_endings": [], "bonding": "shortest distance across 1.95 Å (O–Ga, the film's atom first); contacts within 1.17 times their covalent radii and 0.7 Å of both atoms' shortest: O–Ga 1.2 per nm² at 1.95 Å, O–Ca 2.4 per nm² at 2.27–2.35 Å, Ba–O 6.0 per nm² at 2.60–3.16 Å", "structure": {"cell_A": [[-2.673, 7.801, 0.0], [-10.691, 0.0, 0.0], [0.0, 0.0, 56.0]], "symbols": "Ga O O Ca Ca O O O O O O Ga Ga Ca Ca O O Ga Ga O O Ca Ca Ga Ga O O O O O O Ca Ca O O Ga Ga O O Ca Ca O O O O O O Ga Ga Ca Ca O O Ga Ga O O Ca Ca Ga Ga O O O O O O Ca Ca O O Ga Ga O O Ca Ca O O O O O O Ga Ga Ca Ca O O Ga Ga O O Ca Ca Ga Ga O O O O O O Ca Ca O O Ga Ga O O Ca Ca O O O O O O Ga Ga Ca Ca O O Ga Ga O O Ca Ca Ga Ga O O O O O O Ca Ca O O Ga O Ba O O Ba O O Ba O O Ba O O Ba O O Ba O O Ba O O Ba O O Ba O O Ba O O Ba O O Ba O O Ba O O Ba O O Ba O O Ba O O Ba O O Ba O O Ba O O Ba O O Ba O O Ba O O Ba O O Ba O O Ba O O Ba O O Ba O O Ba O O Ba O O Ba O O Ba O O Ba O O Ba O O Ba O O Ba O O Ba O", "substrate_atoms": 144, "positions_from_the_learned_potential_A": [[-10.69, 0.81, 7.84], [-9.86, 2.45, 7.95], [-5.38, 2.52, 7.86], [-7.49, 1.76, 8.13], [-3.35, 1.47, 8.01], [-1.56, 0.52, 7.15], [-9.48, 7.74, 9.08], [-12.5, 7.59, 9.08], [-6.68, 7.62, 9.3], [-10.67, 5.28, 9.11], [-4.84, 5.37, 9.16], [-10.82, 3.48, 9.19], [-5.49, 3.67, 9.24], [-8.17, 5.83, 9.38], [-2.58, 5.46, 9.61], [-7.38, 3.56, 9.61], [-2.01, 3.15, 9.38], [-5.38, 6.82, 10.31], [-10.75, 6.94, 10.13], [-10.11, 2.91, 10.83], [-4.66, 2.84, 10.78], [-10.62, 0.67, 11.09], [-5.52, 0.66, 10.93], [-8.23, 2.84, 11.12], [-2.79, 2.66, 11.06], [-7.92, 1.06, 11.35], [-2.26, 0.94, 11.31], [-6.55, 6.11, 11.57], [-11.94, 6.29, 11.46], [-9.28, 6.29, 11.46], [-3.88, 6.32, 11.45], [-10.64, 4.49, 12.41], [-5.27, 4.4, 12.43], [-7.85, 3.92, 12.52], [-2.45, 3.91, 12.38], [-2.59, 5.97, 12.84], [-7.95, 5.93, 12.82], [-10.44, 0.22, 13.2], [-5.1, 0.22, 13.2], [-10.68, 7.48, 13.26], [-5.33, 7.48, 13.26], [-3.94, 5.68, 14.19], [-9.29, 5.68, 14.19], [-11.96, 5.66, 14.24], [-6.62, 5.66, 14.24], [-10.44, 3.2, 14.34], [-5.1, 3.2, 14.34], [-10.86, 1.43, 14.5], [-5.51, 1.43, 14.5], [-8.0, 3.57, 14.75], [-2.66, 3.57, 14.75], [-7.39, 1.32, 14.78], [-2.04, 1.32, 14.78], [-5.27, 4.97, 15.44], [-10.61, 4.97, 15.44], [-10.06, 0.82, 16.1], [-4.72, 0.82, 16.1], [-2.66, 6.38, 16.14], [-8.0, 6.38, 16.14], [-8.19, 0.71, 16.38], [-2.84, 0.71, 16.38], [-10.44, 6.75, 16.54], [-5.1, 6.75, 16.54], [-6.62, 4.28, 16.64], [-11.96, 4.28, 16.64], [-9.29, 4.27, 16.69], [-3.94, 4.27, 16.69], [-10.68, 2.47, 17.62], [-5.33, 2.47, 17.62], [-7.77, 1.92, 17.68], [-2.42, 1.92, 17.68], [-2.59, 3.98, 18.04], [-7.94, 3.98, 18.04], [-2.42, 6.03, 18.41], [-7.77, 6.03, 18.41], [-10.68, 5.49, 18.46], [-5.33, 5.49, 18.46], [-3.94, 3.69, 19.4], [-9.29, 3.69, 19.4], [-1.27, 3.67, 19.44], [-6.62, 3.67, 19.44], [-10.44, 1.21, 19.54], [-5.1, 1.21, 19.54], [-2.84, 7.24, 19.71], [-8.19, 7.24, 19.71], [-8.0, 1.58, 19.95], [-2.66, 1.58, 19.95], [-10.06, 7.14, 19.99], [-4.72, 7.14, 19.99], [-5.27, 2.98, 20.64], [-10.61, 2.98, 20.64], [-12.73, 6.63, 21.3], [-7.39, 6.63, 21.3], [-2.66, 4.39, 21.34], [-8.0, 4.39, 21.34], [-10.86, 6.53, 21.58], [-5.51, 6.53, 21.58], [-10.44, 4.76, 21.74], [-5.1, 4.76, 21.74], [-6.62, 2.3, 21.84], [-1.27, 2.3, 21.84], [-9.29, 2.28, 21.89], [-3.94, 2.28, 21.89], [-10.7, 0.44, 22.92], [-5.3, 0.48, 22.85], [-10.45, 7.76, 22.83], [-5.09, 7.74, 22.86], [-2.58, 2.01, 23.28], [-7.94, 1.99, 23.25], [-2.42, 3.99, 23.58], [-7.85, 4.0, 23.61], [-10.64, 3.48, 23.67], [-5.32, 3.5, 23.7], [-3.93, 1.73, 24.59], [-9.26, 1.63, 24.64], [-1.2, 1.73, 24.61], [-6.57, 1.68, 24.57], [-2.45, 6.8, 24.63], [-7.7, 6.91, 24.6], [-2.78, 5.07, 24.98], [-8.24, 5.22, 24.92], [-10.87, 7.28, 25.0], [-5.26, 7.34, 25.16], [-10.11, 5.11, 25.25], [-4.65, 5.04, 25.34], [-5.28, 0.94, 25.82], [-10.62, 1.24, 26.04], [-2.03, 4.51, 26.66], [-7.43, 4.58, 26.51], [-2.82, 2.15, 26.72], [-7.86, 2.31, 26.53], [-10.81, 4.48, 26.91], [-5.55, 4.38, 26.87], [-10.15, 2.81, 27.04], [-5.33, 2.6, 26.96], [-6.68, 0.04, 26.73], [-1.32, 0.47, 26.95], [-9.4, 0.03, 27.0], [-3.96, 0.24, 26.91], [-3.13, 6.43, 27.74], [-7.63, 6.4, 27.85], [-10.36, 5.68, 28.26], [-5.27, 5.59, 28.19], [-10.6, 7.5, 28.02], [-10.55, 0.82, 48.85], [-7.88, 0.82, 48.09], [-5.21, 0.82, 47.36], [-7.88, 0.83, 45.43], [-5.21, 0.82, 44.68], [-7.88, 0.83, 43.95], [-10.55, 0.83, 42.0], [-7.88, 0.83, 41.25], [-5.2, 0.83, 40.51], [-7.88, 0.83, 38.56], [-5.2, 0.83, 37.81], [-7.88, 0.83, 37.07], [-10.55, 0.83, 35.12], [-7.88, 0.83, 34.31], [-5.16, 0.82, 33.65], [-7.9, 0.85, 31.93], [-5.35, 0.85, 30.93], [-7.77, 0.81, 29.42], [-2.53, 3.42, 48.85], [-10.55, 3.42, 48.09], [-7.88, 3.42, 47.36], [-10.55, 3.43, 45.43], [-7.88, 3.42, 44.68], [-10.55, 3.43, 43.95], [-2.53, 3.43, 42.0], [-10.55, 3.43, 41.25], [-7.88, 3.43, 40.51], [-10.55, 3.43, 38.56], [-7.88, 3.43, 37.81], [-10.55, 3.43, 37.07], [-2.53, 3.43, 35.12], [-10.54, 3.41, 34.36], [-7.88, 3.49, 33.65], [-10.56, 3.41, 31.77], [-7.88, 3.25, 30.91], [-10.57, 3.44, 30.3], [-5.21, 6.02, 48.85], [-2.53, 6.02, 48.09], [-10.55, 6.02, 47.36], [-2.53, 6.03, 45.43], [-10.55, 6.02, 44.68], [-2.53, 6.03, 43.95], [-5.21, 6.03, 42.0], [-2.53, 6.03, 41.25], [-10.55, 6.03, 40.51], [-2.53, 6.03, 38.56], [-10.55, 6.03, 37.81], [-2.53, 6.03, 37.07], [-5.21, 6.03, 35.12], [-2.53, 6.04, 34.35], [-10.57, 5.97, 33.65], [-2.58, 6.06, 31.51], [-10.53, 6.06, 30.96], [-2.49, 6.06, 30.03], [-5.21, 0.82, 48.85], [-2.53, 0.82, 48.09], [-10.55, 0.82, 47.36], [-2.53, 0.83, 45.43], [-10.55, 0.82, 44.68], [-2.53, 0.83, 43.95], [-5.21, 0.83, 42.0], [-2.53, 0.83, 41.25], [-10.55, 0.83, 40.51], [-2.53, 0.83, 38.56], [-10.55, 0.83, 37.81], [-2.53, 0.83, 37.07], [-5.21, 0.83, 35.12], [-2.53, 0.82, 34.31], [-10.61, 0.81, 33.64], [-2.52, 0.84, 31.66], [-10.4, 0.86, 30.86], [-2.54, 0.84, 30.18], [-7.88, 3.42, 48.85], [-5.21, 3.42, 48.09], [-2.54, 3.42, 47.36], [-5.21, 3.43, 45.43], [-2.53, 3.42, 44.68], [-5.2, 3.43, 43.95], [-7.88, 3.43, 42.0], [-5.2, 3.43, 41.25], [-2.53, 3.43, 40.51], [-5.21, 3.43, 38.56], [-2.53, 3.43, 37.81], [-5.2, 3.43, 37.07], [-7.88, 3.43, 35.12], [-5.22, 3.42, 34.35], [-2.54, 3.45, 33.64], [-5.19, 3.41, 31.76], [-2.52, 3.39, 30.98], [-5.18, 3.39, 30.28], [-10.55, 6.02, 48.85], [-7.88, 6.02, 48.09], [-5.21, 6.02, 47.36], [-7.88, 6.03, 45.43], [-5.21, 6.02, 44.68], [-7.88, 6.03, 43.95], [-10.55, 6.03, 42.0], [-7.88, 6.03, 41.25], [-5.2, 6.03, 40.51], [-7.88, 6.03, 38.56], [-5.2, 6.03, 37.81], [-7.88, 6.03, 37.07], [-10.55, 6.03, 35.12], [-7.88, 6.03, 34.34], [-5.2, 6.02, 33.64], [-7.84, 5.98, 31.59], [-5.23, 6.01, 30.77], [-7.91, 6.04, 30.13]], "relaxed_positions_A": [[-10.69, 0.81, 7.84], [-9.86, 2.45, 7.95], [-5.38, 2.52, 7.86], [-7.49, 1.76, 8.13], [-3.35, 1.47, 8.01], [-1.56, 0.52, 7.15], [-9.48, 7.74, 9.08], [-12.5, 7.59, 9.08], [-6.68, 7.62, 9.3], [-10.67, 5.28, 9.11], [-4.84, 5.37, 9.16], [-10.82, 3.48, 9.19], [-5.49, 3.67, 9.24], [-8.17, 5.83, 9.38], [-2.58, 5.46, 9.61], [-7.38, 3.56, 9.61], [-2.01, 3.15, 9.38], [-5.38, 6.82, 10.31], [-10.75, 6.94, 10.13], [-10.11, 2.91, 10.83], [-4.66, 2.84, 10.78], [-10.62, 0.67, 11.09], [-5.52, 0.66, 10.93], [-8.23, 2.84, 11.12], [-2.79, 2.66, 11.06], [-7.92, 1.06, 11.35], [-2.26, 0.94, 11.31], [-6.55, 6.11, 11.57], [-11.94, 6.29, 11.46], [-9.28, 6.29, 11.46], [-3.88, 6.32, 11.45], [-10.64, 4.49, 12.41], [-5.27, 4.4, 12.43], [-7.85, 3.92, 12.52], [-2.45, 3.91, 12.38], [-2.59, 5.97, 12.84], [-7.95, 5.93, 12.82], [-10.44, 0.22, 13.2], [-5.1, 0.22, 13.2], [-10.68, 7.48, 13.26], [-5.33, 7.48, 13.26], [-3.94, 5.68, 14.19], [-9.29, 5.68, 14.19], [-11.96, 5.66, 14.24], [-6.62, 5.66, 14.24], [-10.44, 3.2, 14.34], [-5.1, 3.2, 14.34], [-10.86, 1.43, 14.5], [-5.51, 1.43, 14.5], [-8.0, 3.57, 14.75], [-2.66, 3.57, 14.75], [-7.39, 1.32, 14.78], [-2.04, 1.32, 14.78], [-5.27, 4.97, 15.44], [-10.61, 4.97, 15.44], [-10.06, 0.82, 16.1], [-4.72, 0.82, 16.1], [-2.66, 6.38, 16.14], [-8.0, 6.38, 16.14], [-8.19, 0.71, 16.38], [-2.84, 0.71, 16.38], [-10.44, 6.75, 16.54], [-5.1, 6.75, 16.54], [-6.62, 4.28, 16.64], [-11.96, 4.28, 16.64], [-9.29, 4.27, 16.69], [-3.94, 4.27, 16.69], [-10.68, 2.47, 17.62], [-5.33, 2.47, 17.62], [-7.77, 1.92, 17.68], [-2.42, 1.92, 17.68], [-2.59, 3.98, 18.04], [-7.94, 3.98, 18.04], [-2.42, 6.03, 18.41], [-7.77, 6.03, 18.41], [-10.68, 5.49, 18.46], [-5.33, 5.49, 18.46], [-3.94, 3.69, 19.4], [-9.29, 3.69, 19.4], [-1.27, 3.67, 19.44], [-6.62, 3.67, 19.44], [-10.44, 1.21, 19.54], [-5.1, 1.21, 19.54], [-2.84, 7.24, 19.71], [-8.19, 7.24, 19.71], [-8.0, 1.58, 19.95], [-2.66, 1.58, 19.95], [-10.06, 7.14, 19.99], [-4.72, 7.14, 19.99], [-5.27, 2.98, 20.64], [-10.61, 2.98, 20.64], [-12.73, 6.63, 21.3], [-7.39, 6.63, 21.3], [-2.66, 4.39, 21.34], [-8.0, 4.39, 21.34], [-10.86, 6.53, 21.58], [-5.51, 6.53, 21.58], [-10.44, 4.76, 21.74], [-5.1, 4.76, 21.74], [-6.62, 2.3, 21.84], [-1.27, 2.3, 21.84], [-9.29, 2.28, 21.89], [-3.94, 2.28, 21.89], [-10.69, 0.42, 22.92], [-5.31, 0.49, 22.81], [-10.48, 7.75, 22.85], [-5.08, 7.72, 22.89], [-2.58, 2.0, 23.25], [-7.94, 1.99, 23.23], [-2.38, 4.01, 23.58], [-7.85, 4.0, 23.62], [-10.65, 3.48, 23.63], [-5.31, 3.51, 23.67], [-3.93, 1.74, 24.57], [-9.25, 1.62, 24.7], [-1.22, 1.71, 24.64], [-6.59, 1.68, 24.57], [-2.43, 6.87, 24.82], [-7.81, 6.96, 24.64], [-2.74, 5.09, 24.95], [-8.25, 5.23, 24.9], [-10.79, 7.32, 25.01], [-5.28, 7.39, 25.16], [-10.12, 5.1, 25.25], [-4.61, 5.09, 25.34], [-5.28, 0.98, 25.8], [-10.63, 1.23, 26.03], [-1.98, 4.48, 26.63], [-7.42, 4.6, 26.47], [-2.83, 2.19, 26.69], [-7.85, 2.36, 26.46], [-10.79, 4.45, 26.89], [-5.55, 4.41, 26.83], [-10.13, 2.78, 27.12], [-5.3, 2.64, 26.94], [-6.72, 0.23, 26.85], [-1.3, 0.55, 27.08], [-9.44, 0.09, 27.27], [-3.95, 0.28, 26.88], [-3.18, 6.33, 27.55], [-7.58, 6.43, 27.82], [-10.22, 5.65, 28.2], [-5.3, 5.64, 28.12], [-10.58, 7.42, 28.04], [-10.56, 0.82, 48.65], [-7.88, 0.82, 47.89], [-5.21, 0.83, 47.16], [-7.89, 0.83, 45.23], [-5.21, 0.83, 44.48], [-7.88, 0.83, 43.75], [-10.56, 0.83, 41.8], [-7.88, 0.84, 41.05], [-5.21, 0.83, 40.31], [-7.88, 0.83, 38.36], [-5.21, 0.84, 37.61], [-7.88, 0.83, 36.87], [-10.56, 0.83, 34.92], [-7.91, 0.83, 34.22], [-5.26, 0.82, 33.44], [-8.11, 0.78, 30.92], [-5.16, 0.91, 30.77], [-7.6, 0.84, 29.52], [-2.54, 3.42, 48.65], [-10.56, 3.43, 47.89], [-7.89, 3.43, 47.16], [-10.56, 3.44, 45.23], [-7.88, 3.43, 44.48], [-10.55, 3.43, 43.75], [-2.54, 3.43, 41.8], [-10.55, 3.44, 41.05], [-7.88, 3.43, 40.31], [-10.56, 3.43, 38.36], [-7.88, 3.44, 37.61], [-10.55, 3.43, 36.87], [-2.54, 3.43, 34.92], [-10.56, 3.4, 34.15], [-7.89, 3.41, 33.43], [-10.58, 3.27, 31.5], [-7.9, 3.45, 30.78], [-10.56, 3.52, 30.04], [-5.21, 6.03, 48.65], [-2.54, 6.03, 47.89], [-10.56, 6.03, 47.16], [-2.54, 6.04, 45.23], [-10.56, 6.03, 44.48], [-2.54, 6.03, 43.75], [-5.21, 6.03, 41.8], [-2.54, 6.04, 41.05], [-10.55, 6.03, 40.31], [-2.54, 6.03, 38.36], [-10.55, 6.04, 37.61], [-2.54, 6.03, 36.87], [-5.21, 6.03, 34.92], [-2.55, 6.07, 34.16], [-10.56, 6.04, 33.44], [-2.57, 6.24, 31.23], [-10.59, 5.93, 30.88], [-2.45, 6.02, 29.76], [-5.21, 0.82, 48.65], [-2.54, 0.82, 47.89], [-10.56, 0.83, 47.16], [-2.54, 0.83, 45.23], [-10.56, 0.83, 44.48], [-2.54, 0.83, 43.75], [-5.21, 0.83, 41.8], [-2.54, 0.84, 41.05], [-10.55, 0.83, 40.31], [-2.54, 0.83, 38.36], [-10.55, 0.84, 37.61], [-2.54, 0.83, 36.87], [-5.21, 0.83, 34.92], [-2.5, 0.84, 34.09], [-10.51, 0.82, 33.43], [-2.53, 0.92, 31.41], [-10.69, 1.02, 29.69], [-2.66, 0.92, 29.92], [-7.89, 3.42, 48.65], [-5.21, 3.43, 47.89], [-2.54, 3.43, 47.16], [-5.21, 3.44, 45.23], [-2.54, 3.43, 44.48], [-5.21, 3.43, 43.75], [-7.88, 3.43, 41.8], [-5.21, 3.44, 41.05], [-2.54, 3.43, 40.31], [-5.21, 3.43, 38.36], [-2.54, 3.44, 37.61], [-5.21, 3.43, 36.87], [-7.88, 3.43, 34.92], [-5.21, 3.43, 34.2], [-2.54, 3.48, 33.44], [-5.25, 3.44, 31.6], [-2.57, 3.49, 30.84], [-5.23, 3.43, 30.11], [-10.56, 6.03, 48.65], [-7.88, 6.03, 47.89], [-5.21, 6.03, 47.16], [-7.89, 6.04, 45.23], [-5.21, 6.03, 44.48], [-7.88, 6.03, 43.75], [-10.56, 6.03, 41.8], [-7.88, 6.04, 41.05], [-5.21, 6.03, 40.31], [-7.88, 6.03, 38.36], [-5.21, 6.04, 37.61], [-7.88, 6.03, 36.87], [-10.56, 6.03, 34.92], [-7.87, 6.04, 34.19], [-5.21, 6.03, 33.43], [-7.85, 6.05, 31.5], [-5.19, 6.06, 30.69], [-7.93, 6.09, 30.03]], "largest_force_eV_per_A": 0.043}, "notes_on_the_results": {"warnings": ["Ca₂Ga₂O₅'s bare levels, and so the dipole, are those of its partly filled plane, and may be far from a real surface's. So may the line-up, where the crystals hardly bond.", "Alone, the slab of Ca₂Ga₂O₅ has rearranged, moving an atom of O by 2.0 Å. Its bare levels are that slab's, and the work is measured against it."]}, "run_times": ["structure search with the learned potential PET-MAD and D3 (252 atoms): 756 s on 16 vCPUs (AMD EPYC).", "r²SCAN+rVV10 potentials and edges of a bulk crystal in our DFT code, 2 runs (3 to 18 atoms): 4 to 12 s each on 16 vCPUs (AMD EPYC, Intel Xeon).", "HSE06 band edges of a bulk crystal in our DFT code (18 atoms): 12 s on 60 vCPUs (AMD EPYC).", "HSE06 band edges of a bulk crystal in our DFT code (3 atoms): 8 s on 16 vCPUs (AMD EPYC).", "r²SCAN+rVV10 relaxation of a slab in our DFT code, 4 runs (108 to 252 atoms): 61 to 2,421 s each on 16 vCPUs (AMD EPYC, Intel Xeon).", "r²SCAN+rVV10 single point of a slab in our DFT code, 3 runs (108 to 252 atoms): 30 to 392 s each on 16 vCPUs (AMD EPYC, Intel Xeon)."]}